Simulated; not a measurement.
{"material": "I4/m Nb₄N₅(100) on I4₁/amd HfSiO₄(101)", "family": "metals on semiconductors and insulators", "design": {"substrate": "HfSiO4", "film": "Nb4N5", "fit": 1}, "method": "One abrupt interface between two stoichiometric slabs in vacuum, at 0 K, with the film strained to the substrate. Indices are on the axes of each space group's standard setting. Each crystal was relaxed beforehand in r²SCAN+rVV10 in VASP. The learned potential PET-MAD ranked its faces and endings, and with D3 chose the arrangement, and but for magnetic metals and some other magnets set the film's thinning and inner displacements and each slab's far face, which DFT holds as they are. r²SCAN+rVV10 in our DFT code (PAW, 480 eV, dipole correction) relaxed up to 6 Å on each side of the interface, and the same atoms of each slab alone, for up to three pairs of endings. The values are those of the pair with the highest work of separation less the cost of its two cuts, which is the potential's less what the bare slabs gain in DFT. Band edges are those of the unstrained bulk crystals in HSE06, plus any spin–orbit shift from r²SCAN in VASP, lined up by the atoms' potentials in each slab's middle, and followed to the interface along any field there.", "check_against_measurements": {"summary": "The barriers were compared with published measurements on 249 pairs, whatever face was measured and with a pair's two barriers related by its measured gap, and were 0.45 eV off for electrons and 0.53 for holes (root mean square), with the largest misses on wide gaps. Their differences between two substrates under one metal beat predicting none, though for electrons only narrowly without the gaps of over 5 eV, but those between two metals on one substrate didn't: they were 0.44 eV off against 0.38, though 70% of those measured at 0.2 eV or more had the right sign. The works were compared with those of 62 pairs, mostly from liquid drops on ceramics or glass and then raised by 28% (the median by which the solid metals' calculated surface energies exceed their liquids' measured surface tensions), and were 0.76 J/m² too high on average, most of all on nitrides, SiC and diamond, and their differences were worse than predicting none (1.04 against 0.54 J/m²). The dipole is unchecked. Where two metals' barriers were calculated to differ by 0.65 eV or more, the measured difference was typically a third of that, so a ranking of metals is the calculation's, and may not hold in real contacts. The 25 electron barriers that were calculated at 0.6 eV or less, with 1.5 eV or more for holes, were 0.5 eV too low on average. About a fifth of the library was added after this comparison: most of its magnets, ordered alloys and semimetals, every crystal of over 24 atoms, and those with Pr, Nd or a noble gas. Eleven electron barriers with those metals, seven of them Cr's, were then 0.77 eV off, or 0.43 without Cr on BN, which was 2.2 eV too low. Three more were stopped unfinished.", "properties": {"electron barrier": {"bar": "missed, with an error in a change of substrate of 0.63 eV, against a bar of 0.40 and 1.31 for predicting no change", "least_change_taken_as_resolved": "0.65 eV"}, "hole barrier": {"bar": "missed, with an error in a change of substrate of 0.80 eV, against a bar of 0.40 and 1.71 for predicting no change", "least_change_taken_as_resolved": "0.8 eV"}}, "failed": {"a barrier's change between two metals on one substrate": "an error of 0.44 eV, against a bar of 0.40 and 0.38 for predicting no change", "work of separation": "an error in a change of 1.04 J/m², against a bar of 0.45 and 0.54 for predicting no change"}}, "known_limit": "Against measurements of liquid metals on crystals with a gap, this method's works of separation did worse than predicting no change. They are those of ideal, clean faces, and can be many times the measured ones, above all on diamond, SiC and nitrides.", "warnings": ["Nothing tests how far the two crystals would react in time, or whether this interface could be grown. Other faces, endings or oxygen contents can give very different values."], "substrate": {"formula": "HfSiO4", "space_group": "I4_1/amd", "lattice_lengths_A": [6.557, 6.557, 5.963], "face": "(101)", "cells_in_the_ending": 1, "outer_planes_before_relaxing": "Hf, O₃ at 0.4 Å, SiO at 1.1 Å, SiO at 2.2 Å", "on_the_relaxed_bare_face": "each element's outermost atom lies at a depth of 0.0 Å for O, 0.2 Å for Hf and 0.8 Å for Si", "hse06_gap_eV": 7.29, "r2scan_rvv10_gap_without_spin_orbit_coupling_eV": 6.06, "spin_orbit_coupling_included": true, "bare_ionisation_energy_eV": 7.26, "bare_electron_affinity_eV": -0.03}, "film": {"formula": "Nb4N5", "space_group": "I4/m", "lattice_lengths_A": [6.866, 6.866, 4.275], "face": "(100)", "cells_in_the_ending": 1, "outer_planes_before_relaxing": "NbN, NbN at 0.8 Å, N at 1.5 Å, NbN at 2.2 Å", "on_the_relaxed_bare_face": "each element's outermost atom lies at a depth of 0.0 Å for N and 0.3 Å for Nb", "note": "The lattice lengths are the unstrained crystal's, and the bare levels the strained film's.", "bare_work_function_eV": 3.01}, "fit": "2 cells of Nb₄N₅(100) on 2 of HfSiO₄(101), with [010] along [010], in 58.1 Å² and 192 atoms; the film is strained by +3.6% and −4.5% in the plane and +0.8% along its normal", "values": {"electron_barrier_eV": 3.16, "hole_barrier_eV": 4.13, "work_of_separation_J_per_m2": 1.59, "shortest_distance_across_A": 2.02, "interface_dipole_eV": -0.12}, "standard_errors": {"work_of_separation_J_per_m2": 0.05, "electron_barrier_eV": 0.26, "hole_barrier_eV": 0.26, "interface_dipole_eV": 0.34, "shortest_distance_across_A": 0.01}, "definitions": {"electron_barrier_eV": "The substrate's conduction edge less the Fermi level.", "hole_barrier_eV": "The Fermi level less the substrate's valence edge.", "work_of_separation_J_per_m2": "The energy to part the interface into two relaxed slabs, with the film still strained.", "shortest_distance_across_A": "The shortest distance between an atom of the substrate and one of the film.", "interface_dipole_eV": "How far joining raises the film's levels against the substrate's, from where a common vacuum level puts them.", "standard_errors": "Rough allowances for tied endings, a field in a slab, charge in r²SCAN's bands or a semimetal's gap on the k-mesh. They aren't statistical, and leave out the method's own error."}, "search": ["the learned potential PET-MAD, with D3's dispersion, relaxed 30 placings of 3 pairs of endings, and has a work of separation of 1.62 J/m² for this one", "HfSiO₄ ends, before relaxing and in one cell of its face, in Hf, O₃ at 0.4 Å, SiO at 1.1 Å, SiO at 2.2 Å", "Nb₄N₅ ends, before relaxing and in one cell of its face, in NbN, NbN at 0.8 Å, N at 1.5 Å, NbN at 2.2 Å"], "other_endings": ["in the same DFT with Nb₄N₅ ending in NbN, NbN at 0.8 Å, NbN at 1.4 Å, NbN at 2.1 Å, which ranks 0.08 J/m² behind: electron barrier 2.65 eV, hole barrier 4.64 eV, dipole +0.57 eV and work of separation 1.48 J/m², with a bare work function of 3.19 eV for Nb₄N₅ and N–Hf nearest across (its joined cell's furthest atom, of O, moved 0.68 Å)", "in the same DFT with Nb₄N₅ ending in N, NbN at 0.7 Å, NbN at 1.4 Å, NbN at 2.0 Å, which ranks 0.28 J/m² behind: electron barrier 4.15 eV, hole barrier 3.14 eV, dipole +0.32 eV and work of separation 1.31 J/m², with a bare work function of 4.44 eV for Nb₄N₅ and Nb–O nearest across (its joined cell's furthest atom, of N, moved 0.92 Å)", "another pair of endings ties with the first, in this ranking or in the potential's alone, so its values could have come first"], "bonding": "shortest distance across 2.02 Å (N–Hf, the film's atom first); contacts within 1.17 times their covalent radii and 0.7 Å of both atoms' shortest: N–Hf 5.2 per nm² at 2.02–2.65 Å, Nb–O 6.9 per nm² at 2.16–2.37 Å", "structure": {"cell_A": [[-3.9, 5.271, 0.0], [-7.125, -5.271, 0.0], [0.0, 0.0, 50.4]], "symbols": "Hf O O O O Si Si O O O O Hf Hf O O O O Si Si O O O O Hf Hf O O O O Si Si O O O O Hf Hf O O O O Si Si O O O O Hf Hf O O O O Si Si O O O O Hf Hf O O O O Si Si O O O O Hf Hf O O O O Si Si O O O O Hf Hf O O O O Si Si O O O O Hf Hf O O O O Si Si O O O O Hf Hf O O O O Si Si O O O O Hf Nb N Nb N N N Nb N Nb Nb N Nb N N N Nb N Nb Nb N Nb N N N Nb N Nb Nb N Nb N N N Nb N Nb Nb N Nb N N N Nb N Nb Nb N Nb N N N Nb N Nb Nb N Nb N N N Nb N Nb Nb N Nb N N N Nb N Nb", "substrate_atoms": 120, "positions_from_the_learned_potential_A": [[-8.14, -1.94, 7.72], [-9.51, -0.5, 7.55], [-7.16, -3.67, 7.55], [-2.64, 2.13, 8.01], [-6.58, -0.79, 8.37], [-5.23, 0.2, 8.29], [-2.56, 2.19, 9.59], [-8.35, -2.1, 9.73], [-5.11, 0.3, 9.97], [-3.82, 2.77, 10.4], [-2.38, 0.81, 10.4], [-6.82, -0.97, 10.68], [-4.12, 1.03, 11.76], [-7.16, -2.73, 12.11], [-8.61, -0.78, 12.11], [-5.86, -0.26, 12.37], [-2.65, 2.11, 12.86], [-8.47, -2.19, 12.88], [-5.72, -0.15, 13.98], [-4.41, 0.81, 14.0], [-8.34, -2.09, 14.49], [-1.51, 0.39, 14.78], [-3.97, 3.71, 14.78], [-2.96, 1.89, 15.09], [-7.33, -1.35, 16.19], [-3.27, 0.15, 16.5], [-4.71, 2.1, 16.5], [-1.96, 2.63, 16.78], [-5.88, -0.27, 17.27], [-4.58, 0.69, 17.29], [-8.94, -2.54, 18.4], [-7.64, -1.57, 18.41], [-4.44, 0.8, 18.91], [-3.12, 3.28, 19.19], [-1.68, 1.33, 19.19], [-6.19, -0.5, 19.5], [-3.43, 1.54, 20.6], [-6.5, -2.24, 20.91], [-7.94, -0.29, 20.91], [-5.18, 0.24, 21.19], [-1.98, 2.61, 21.68], [-7.8, -1.69, 21.7], [-5.04, 0.35, 22.81], [-3.74, 1.31, 22.83], [-7.68, -1.59, 23.33], [-0.85, 0.88, 23.6], [-3.33, 4.16, 23.56], [-2.26, 2.38, 23.95], [-6.7, -0.78, 25.0], [-2.55, 0.54, 25.4], [-3.89, 2.58, 25.52], [-8.47, -1.83, 25.69], [-5.27, 0.31, 26.08], [-3.83, 1.1, 26.25], [-8.47, -1.89, 27.35], [-7.05, -1.13, 27.68], [-3.73, 0.96, 27.88], [-9.73, -1.27, 28.23], [-8.39, -3.44, 27.68], [-5.3, -0.28, 28.26], [-6.52, 3.33, 7.72], [-3.99, -0.5, 7.55], [-5.54, 1.6, 7.55], [-8.15, 2.13, 8.01], [-1.06, -0.79, 8.37], [-10.75, 0.2, 8.29], [-4.17, -3.08, 9.59], [-2.84, -2.1, 9.73], [-6.72, -4.97, 9.97], [-5.44, -2.5, 10.4], [-7.89, 0.81, 10.4], [-1.31, -0.97, 10.68], [-5.74, -4.24, 11.76], [-5.55, 2.54, 12.11], [-3.1, -0.78, 12.11], [-0.35, -0.26, 12.37], [-8.17, 2.11, 12.86], [-2.96, -2.19, 12.88], [-4.11, 5.12, 13.98], [-6.03, -4.46, 14.0], [-2.82, -2.09, 14.49], [-7.02, 0.39, 14.78], [-5.58, -1.56, 14.78], [-4.58, -3.38, 15.09], [-1.82, -1.35, 16.19], [-8.78, 0.15, 16.5], [-6.33, -3.17, 16.5], [-3.57, -2.64, 16.78], [-4.27, 5.0, 17.27], [-6.19, -4.58, 17.29], [-3.43, -2.54, 18.4], [-2.13, -1.57, 18.41], [-6.05, -4.47, 18.91], [-4.74, -1.99, 19.19], [-7.19, 1.33, 19.19], [-0.68, -0.5, 19.5], [-5.04, -3.73, 20.6], [-4.88, 3.03, 20.91], [-2.43, -0.29, 20.91], [-6.8, -5.03, 21.19], [-7.49, 2.61, 21.68], [-2.29, -1.69, 21.7], [-6.66, -4.92, 22.81], [-5.35, -3.96, 22.83], [-2.17, -1.6, 23.31], [-6.38, 0.87, 23.58], [-4.88, -1.04, 23.63], [-3.91, -2.87, 23.9], [-5.02, 4.32, 24.9], [-8.07, 0.8, 25.45], [-5.76, -2.63, 25.25], [-6.49, 2.93, 25.6], [-10.67, 0.21, 25.89], [-5.55, -3.97, 26.11], [-6.72, 2.93, 27.22], [-1.72, -1.18, 27.71], [-5.64, -3.85, 27.74], [-4.28, -1.71, 27.29], [-6.45, 1.62, 28.19], [-0.24, 0.19, 27.89], [-8.62, -3.08, 42.63], [-3.26, 0.86, 42.85], [-4.45, 2.45, 41.96], [-9.74, -1.57, 42.15], [-5.57, 3.97, 41.44], [-8.17, -3.68, 40.83], [-2.78, 0.2, 40.82], [-4.01, 1.87, 40.09], [-5.85, 0.62, 40.0], [-5.21, 3.48, 39.39], [-10.58, -0.43, 39.29], [-4.33, -1.42, 38.72], [-2.5, -0.17, 38.65], [-9.02, -2.54, 37.96], [-4.86, 3.01, 37.36], [-10.16, -1.01, 37.22], [-7.46, -4.66, 36.66], [-2.14, -0.65, 36.51], [-8.63, -3.07, 35.98], [-3.32, 0.94, 35.84], [-4.52, 2.56, 35.27], [-9.82, -1.46, 35.13], [-1.75, -1.19, 34.55], [-8.23, -3.57, 33.9], [-2.85, 0.36, 33.78], [-4.12, 1.97, 33.21], [-5.93, 0.72, 33.04], [-5.27, 3.57, 32.46], [-10.57, -0.38, 32.36], [-4.5, -1.28, 31.73], [-2.63, -0.03, 31.73], [-9.02, -2.52, 31.09], [-4.89, 3.08, 30.36], [-3.09, 4.07, 30.47], [-4.1, -1.8, 29.72], [-2.25, -0.68, 29.89], [-5.06, -0.44, 42.63], [-6.82, -1.78, 42.85], [-8.01, -0.18, 41.96], [-6.18, 1.07, 42.15], [-9.14, 1.34, 41.44], [-4.61, -1.05, 40.83], [-6.35, -2.43, 40.82], [-7.58, -0.77, 40.09], [-9.41, -2.01, 40.0], [-8.78, 0.85, 39.39], [-7.02, 2.2, 39.29], [-7.9, -4.06, 38.72], [-6.07, -2.81, 38.65], [-5.46, 0.1, 37.96], [-8.42, 0.38, 37.36], [-6.6, 1.63, 37.22], [-3.9, -2.02, 36.66], [-5.71, -3.28, 36.51], [-5.07, -0.43, 35.98], [-6.88, -1.7, 35.84], [-8.08, -0.07, 35.27], [-6.25, 1.18, 35.13], [-5.31, -3.81, 34.55], [-4.73, -0.88, 33.87], [-6.44, -2.27, 33.78], [-7.66, -0.65, 33.2], [-9.5, -2.0, 33.12], [-8.79, 0.97, 32.53], [-7.12, 2.34, 32.39], [-7.93, -4.02, 31.82], [-6.17, -2.7, 31.67], [-5.55, 0.23, 30.91], [-8.49, 0.53, 30.45], [-6.6, 1.85, 30.41], [-7.46, -4.68, 29.88], [-5.59, -3.3, 29.81]], "relaxed_positions_A": [[-8.14, -1.94, 7.72], [-9.51, -0.5, 7.55], [-7.16, -3.67, 7.55], [-2.64, 2.13, 8.01], [-6.58, -0.79, 8.37], [-5.23, 0.2, 8.29], [-2.56, 2.19, 9.59], [-8.35, -2.1, 9.73], [-5.11, 0.3, 9.97], [-3.82, 2.77, 10.4], [-2.38, 0.81, 10.4], [-6.82, -0.97, 10.68], [-4.12, 1.03, 11.76], [-7.16, -2.73, 12.11], [-8.61, -0.78, 12.11], [-5.86, -0.26, 12.37], [-2.65, 2.11, 12.86], [-8.47, -2.19, 12.88], [-5.72, -0.15, 13.98], [-4.41, 0.81, 14.0], [-8.34, -2.09, 14.49], [-1.51, 0.39, 14.78], [-3.97, 3.71, 14.78], [-2.96, 1.89, 15.09], [-7.33, -1.35, 16.19], [-3.27, 0.15, 16.5], [-4.71, 2.1, 16.5], [-1.96, 2.63, 16.78], [-5.88, -0.27, 17.27], [-4.58, 0.69, 17.29], [-8.94, -2.54, 18.4], [-7.64, -1.57, 18.41], [-4.44, 0.8, 18.91], [-3.12, 3.28, 19.19], [-1.68, 1.33, 19.19], [-6.19, -0.5, 19.5], [-3.43, 1.54, 20.6], [-6.5, -2.24, 20.91], [-7.94, -0.29, 20.91], [-5.18, 0.24, 21.19], [-1.98, 2.61, 21.68], [-7.8, -1.69, 21.7], [-5.04, 0.35, 22.81], [-3.74, 1.31, 22.83], [-7.67, -1.58, 23.32], [-0.85, 0.88, 23.58], [-3.33, 4.16, 23.54], [-2.25, 2.38, 23.98], [-6.69, -0.77, 25.03], [-2.55, 0.54, 25.37], [-3.86, 2.59, 25.54], [-8.49, -1.83, 25.64], [-5.25, 0.34, 26.07], [-3.81, 1.1, 26.27], [-8.47, -1.89, 27.3], [-7.04, -1.1, 27.52], [-3.69, 0.9, 27.9], [-9.7, -1.24, 28.18], [-8.39, -3.44, 27.6], [-5.3, -0.29, 28.27], [-6.52, 3.33, 7.72], [-3.99, -0.5, 7.55], [-5.54, 1.6, 7.55], [-8.15, 2.13, 8.01], [-1.06, -0.79, 8.37], [-10.75, 0.2, 8.29], [-4.17, -3.08, 9.59], [-2.84, -2.1, 9.73], [-6.72, -4.97, 9.97], [-5.44, -2.5, 10.4], [-7.89, 0.81, 10.4], [-1.31, -0.97, 10.68], [-5.74, -4.24, 11.76], [-5.55, 2.54, 12.11], [-3.1, -0.78, 12.11], [-0.35, -0.26, 12.37], [-8.17, 2.11, 12.86], [-2.96, -2.19, 12.88], [-4.11, 5.12, 13.98], [-6.03, -4.46, 14.0], [-2.82, -2.09, 14.49], [-7.02, 0.39, 14.78], [-5.58, -1.56, 14.78], [-4.58, -3.38, 15.09], [-1.82, -1.35, 16.19], [-8.78, 0.15, 16.5], [-6.33, -3.17, 16.5], [-3.57, -2.64, 16.78], [-4.27, 5.0, 17.27], [-6.19, -4.58, 17.29], [-3.43, -2.54, 18.4], [-2.13, -1.57, 18.41], [-6.05, -4.47, 18.91], [-4.74, -1.99, 19.19], [-7.19, 1.33, 19.19], [-0.68, -0.5, 19.5], [-5.04, -3.73, 20.6], [-4.88, 3.03, 20.91], [-2.43, -0.29, 20.91], [-6.8, -5.03, 21.19], [-7.49, 2.61, 21.68], [-2.29, -1.69, 21.7], [-6.66, -4.92, 22.81], [-5.35, -3.96, 22.83], [-2.15, -1.59, 23.3], [-6.39, 0.87, 23.56], [-4.87, -1.04, 23.62], [-3.9, -2.87, 23.92], [-5.02, 4.31, 24.93], [-8.07, 0.81, 25.44], [-5.77, -2.63, 25.22], [-6.48, 2.91, 25.56], [-10.67, 0.22, 25.87], [-5.56, -3.96, 26.11], [-6.73, 2.94, 27.19], [-1.72, -1.17, 27.62], [-5.64, -3.83, 27.72], [-4.29, -1.7, 27.21], [-6.44, 1.64, 28.14], [-0.23, 0.19, 27.89], [-8.58, -3.02, 42.61], [-3.23, 0.92, 42.84], [-4.41, 2.52, 41.95], [-9.71, -1.51, 42.14], [-5.54, 4.04, 41.42], [-8.14, -3.62, 40.81], [-2.75, 0.27, 40.8], [-3.98, 1.93, 40.07], [-5.82, 0.68, 39.99], [-5.18, 3.54, 39.37], [-10.55, -0.37, 39.27], [-4.3, -1.36, 38.71], [-2.47, -0.11, 38.64], [-8.99, -2.48, 37.94], [-4.82, 3.08, 37.35], [-10.13, -0.94, 37.21], [-7.42, -4.59, 36.64], [-2.11, -0.59, 36.5], [-8.6, -3.01, 35.97], [-3.28, 1.0, 35.83], [-4.48, 2.62, 35.26], [-9.78, -1.4, 35.12], [-1.69, -1.13, 34.52], [-8.22, -3.55, 33.91], [-2.81, 0.39, 33.78], [-4.05, 2.02, 33.18], [-5.81, 0.79, 32.97], [-5.17, 3.6, 32.44], [-10.55, -0.28, 32.37], [-4.45, -1.15, 31.69], [-2.54, -0.01, 31.71], [-8.94, -2.46, 31.02], [-4.87, 3.21, 30.27], [-3.09, 4.12, 30.46], [-4.16, -1.79, 29.63], [-2.39, -0.61, 29.82], [-5.02, -0.38, 42.61], [-6.79, -1.72, 42.84], [-7.97, -0.12, 41.95], [-6.14, 1.13, 42.14], [-9.1, 1.4, 41.42], [-4.58, -0.99, 40.81], [-6.31, -2.37, 40.8], [-7.54, -0.71, 40.07], [-9.38, -1.95, 39.99], [-8.74, 0.91, 39.37], [-6.99, 2.27, 39.27], [-7.86, -4.0, 38.71], [-6.03, -2.75, 38.64], [-5.43, 0.16, 37.94], [-8.39, 0.44, 37.35], [-6.56, 1.69, 37.21], [-3.86, -1.96, 36.64], [-5.67, -3.22, 36.5], [-5.04, -0.37, 35.97], [-6.84, -1.64, 35.83], [-8.04, -0.01, 35.26], [-6.22, 1.24, 35.12], [-5.28, -3.76, 34.53], [-4.68, -0.83, 33.88], [-6.47, -2.27, 33.79], [-7.6, -0.59, 33.19], [-9.43, -1.93, 33.05], [-8.78, 0.97, 32.55], [-7.1, 2.36, 32.34], [-7.9, -3.87, 31.83], [-6.07, -2.68, 31.69], [-5.46, 0.32, 30.84], [-8.41, 0.6, 30.43], [-6.58, 1.96, 30.36], [-7.34, -4.59, 29.85], [-5.58, -3.27, 29.81]], "largest_force_eV_per_A": 0.089}, "run_times": ["structure search with the learned potential PET-MAD and D3 (192 atoms): 405 s on 16 vCPUs (AMD EPYC).", "r²SCAN+rVV10 potentials and edges of a bulk crystal in our DFT code (12 atoms): 7 s on 16 vCPUs (AMD EPYC).", "HSE06 band edges of a bulk crystal in our DFT code (12 atoms): 29 s on 16 vCPUs (Intel Xeon).", "r²SCAN+rVV10 relaxation of a slab in our DFT code, 7 runs (72 to 192 atoms): 142 to 1,676 s each on 16 vCPUs (Intel Xeon).", "r²SCAN+rVV10 single point of a slab in our DFT code, 3 runs (192 atoms): 224 to 684 s each on 60 vCPUs (AMD EPYC, Intel Xeon).", "r²SCAN+rVV10 single point of a slab in our DFT code, 4 runs (72 to 120 atoms): 63 to 194 s each on 16 vCPUs (AMD EPYC, Intel Xeon)."]}